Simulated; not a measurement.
{"property": "nucleation of a metal on a surface: a small cluster, flat against heaped", "metal": "W", "atoms": 5, "substrate": "bare α-Al₂O₃(0001)", "series": ["W clusters on bare α-Al₂O₃(0001), by the number of atoms", "Clusters of 5 atoms on bare α-Al₂O₃(0001), by the metal", "Clusters of 5 W atoms, by the substrate"], "slab": "The slab was cut from the bulk crystal, with 4 Al–O₃–Al layers, of which the lowest is held. Its back is bare and relaxed. Its cell has 140 atoms.", "method": "Plane-wave PAW DFT, with a dipole correction, a 2×2 k-mesh and 0.03 eV of Gaussian smearing, from which the energies are extrapolated to none. r²SCAN+rVV10 (cutoff 570 eV) chose the structures. PBEsol (510 eV) and rev-vdW-DF2 (510 eV) relaxed those again wherever they give a value, with no wider search. All are on r²SCAN+rVV10's lattice. In the DFT code each final energy had a search for lower electronic states with collinear spins, which doesn't try every magnetic order. There is no spin–orbit, zero-point or thermal term, and no vibrations were calculated. The free atom is in each method's lowest state, which needn't be the real atom's.", "search": "The learned potentials PET-MAD-S v1.6.0 and PET-OMat-S v1.0.0 (with D3) and a third one relaxed 470 random, grown and altered starts, and any that split or came within 4.3 Å of its periodic image was dropped. r²SCAN+rVV10 at 450 eV on a 1×1 k-mesh shifted off Γ began to relax 21 of their low structures, and went on with 8, of which 4 had the full settings. A potential also chose some of the relaxations' steps, but every structure here ends on DFT's own forces (at most 0.06 eV/Å, or 0.08 in the other relaxed methods).", "definitions": "A cluster is heaped if an atom sits on top of others, or stands over 1.2 Å above one and clearly further from the slab, so an upright one counts. Any other is called flat, and can be tilted, puckered or even three-dimensional. Either may be a saddle. One under which a bond of the slab has parted counts apart, as reacted. Reactions, alloying and defects weren't searched for. But for their difference, the energies are of the lower of flat and heaped, and a positive binding is a gain.", "known_errors": "This method missed our own marks against measurements. In r²SCAN+rVV10, dimers' binding on metals had a median error of 47% (0.09 eV; always guessing the measured median gives 34%), too strong in 6 of 14, with the right sign in 10 of 11 changes over 0.1 eV. Lone atoms' binding, nearly all on metals, had a median error of 26% (0.53 eV; always guessing the measured median gives 15%), too strong in 21 of 26, with the right sign in 48 of 62 changes over 0.1 eV. Whether the flat cluster of six is the lower gave the observed wetting in 50 of 59 pairs, and wrongly said 'wets' in 9 and 'does not wet' in 0, while guessing that metals alone are wetted gets 50. No nitride, silica or passivated face was among these. A search of twice the effort from another seed, on 25 random pairs of this sort, ended over 0.1 eV lower for 8 of 129 structures and as much higher for 1 (by at most 1.2 eV, or 11% of that one's binding against free atoms). It found 6 forms that the first hadn't, and missed 3. With a denser mesh (and a metal one layer thicker) or a wider sheet, the binding per atom of 12 clusters of four against free atoms moved by at most 0.09 eV (2%). Heaped less flat moved by at most 0.11 eV (10% of its mean size), but for one case whose new search missed the lowest heap, by 2.0 eV.", "doubts": ["Some of these results are doubtful; see the notes after them."], "note": "Its flat form's atoms differ in height by 1.6 Å, so that form isn't a level layer.", "energies_eV": {"heaped less flat, for the whole cluster (positive if flat is lower)": {"r²SCAN+rVV10": -0.79, "PBEsol": -0.81, "rev-vdW-DF2": -0.78}, "binding per atom, against lone adatoms": {"r²SCAN+rVV10": 2.95, "PBEsol": 3.5, "rev-vdW-DF2": 3.28}, "binding of the last atom, against a lone adatom": {"r²SCAN+rVV10": 3.79, "PBEsol": 4.27, "rev-vdW-DF2": 3.95}, "energy per atom over the bulk metal": {"r²SCAN+rVV10": 3.15, "PBEsol": 3.1, "rev-vdW-DF2": 2.92}, "binding per atom, against free atoms": {"r²SCAN+rVV10": 5.2, "PBEsol": 6.05, "rev-vdW-DF2": 5.81}, "binding against two clusters, of 3 and 2 atoms": {"r²SCAN+rVV10": 4.91, "PBEsol": 5.22, "rev-vdW-DF2": 4.96}}, "agreement_on_the_sign": {"heaped less flat, for the whole cluster (positive if flat is lower)": "all 3 methods agree", "binding per atom, against lone adatoms": "all 3 methods agree"}, "structures_in_r²SCAN+rVV10": {"surface_cell_ang": [[12.58, 0.0], [-6.29, 10.89]], "flat": {"shape": "three-dimensional", "raised_atoms": 0, "distances_between_neighbours_ang": [2.27, 2.37, 2.37, 2.51, 2.6, 2.74, 3.02, 3.07], "each_atom's_nearest_in_the_slab_ang": ["Al 2.67", "O 2.03, O 2.32", "O 2.31", "O 2.08, O 2.26, O 2.36", "Al 2.65"], "heights_over_the_clean_slab's_highest_atom_but_H_ang": [2.91, 1.44, 2.07, 1.48, 3.03], "largest_move_of_a_slab_atom_but_H_ang": 0.57, "bader_charge_e": 0.4, "atoms'_Hirshfeld_moments_muB": [-0.1, -0.3, 1.1, 1.2, -0.6], "moment_of_the_cell_muB": 2.0, "highest_filled_and_lowest_empty_level_on_the_mesh_from_the_vacuum_eV": [-3.84, -3.22], "binding_within_the_cluster_lifted_off_and_frozen_eV": 15.84, "binding_of_that_frozen_cluster_to_the_slab_eV": 9.36, "distance_to_its_periodic_image_ang": 8.6, "atoms_from_its_middle_ang": ["W 1.07 -0.43 0.72", "W 2.20 1.05 -0.75", "W -0.32 1.29 -0.12", "W -0.95 -1.60 -0.70", "W -2.00 -0.31 0.84"], "nearest_slab_atoms_ang": ["O 1.53 0.21 -2.47", "O -1.21 -0.45 -2.42", "O -2.05 -2.80 -2.27", "O -0.41 2.15 -2.26", "O 2.37 2.67 -2.39", "O 3.95 0.70 -2.28", "O 0.47 -2.38 -2.41", "Al -2.80 0.22 -1.63", "Al 1.77 -1.47 -1.64", "Al 0.87 3.29 -1.69", "Al 2.63 1.21 -3.68", "Al -0.92 -1.90 -3.68", "Al -1.81 -4.47 -1.84", "Al -0.05 0.68 -3.29"]}, "heaped": {"shape": "three-dimensional", "raised_atoms": 1, "distances_between_neighbours_ang": [2.29, 2.35, 2.41, 2.45, 2.46, 2.48, 2.73, 2.79, 2.85], "each_atom's_nearest_in_the_slab_ang": ["O 2.11, O 2.16, O 2.20", "Al 3.80", "Al 2.77", "O 2.19", "Al 2.84"], "heights_over_the_clean_slab's_highest_atom_but_H_ang": [1.35, 3.6, 3.23, 1.88, 3.1], "largest_move_of_a_slab_atom_but_H_ang": 0.59, "bader_charge_e": 0.34, "atoms'_Hirshfeld_moments_muB": [0.1, 0.4, 0.1, 0.6, 0.5], "moment_of_the_cell_muB": 2.0, "highest_filled_and_lowest_empty_level_on_the_mesh_from_the_vacuum_eV": [-3.83, -3.1], "binding_within_the_cluster_lifted_off_and_frozen_eV": 18.71, "binding_of_that_frozen_cluster_to_the_slab_eV": 7.28, "distance_to_its_periodic_image_ang": 9.4, "atoms_from_its_middle_ang": ["W -0.41 0.83 -1.28", "W -0.93 1.25 0.97", "W -0.91 -1.17 0.60", "W 0.92 -1.50 -0.75", "W 1.33 0.59 0.47"], "nearest_slab_atoms_ang": ["O -0.72 2.27 -2.79", "O -1.56 -0.12 -2.86", "O 0.19 -2.21 -2.69", "O 0.95 0.43 -2.97", "O 2.76 -1.64 -2.74", "Al -1.47 -1.74 -2.05", "Al 2.24 1.39 -2.10", "Al -0.46 0.84 -4.20", "Al -2.29 2.88 -2.18", "Al 1.31 -1.18 -3.73"]}}, "lone_adatom": {"binding_against_the_free_atom_eV": {"r²SCAN+rVV10": 2.24, "PBEsol": 2.54, "rev-vdW-DF2": 2.53}, "in_r²SCAN+rVV10": {"each_atom's_nearest_in_the_slab_ang": ["O 2.05, O 2.11, O 2.23"], "heights_over_the_clean_slab's_highest_atom_but_H_ang": [1.35], "largest_move_of_a_slab_atom_but_H_ang": 0.59, "bader_charge_e": 0.43, "atoms'_Hirshfeld_moments_muB": [2.3], "moment_of_the_cell_muB": 2.0, "highest_filled_and_lowest_empty_level_on_the_mesh_from_the_vacuum_eV": [-4.52, -3.41]}}, "free_atom's_unpaired_electrons": {"r²SCAN+rVV10": 6.0, "PBEsol": 6.0, "rev-vdW-DF2": 6.0, "HSE06+D3(BJ)": 6.0}, "bulk_metal_cohesive_energy_eV": {"r²SCAN+rVV10": 8.35, "PBEsol": 9.14, "rev-vdW-DF2": 8.73}, "clean_slab_in_r²SCAN+rVV10": {"band_edges_from_the_vacuum_on_a_3x3_mesh_through_Gamma_eV": [-6.64, -1.28]}, "other_runs": "Those of the lone adatom, the clean slab and the other references are in this pair's record of two atoms, and each smaller cluster's in its own.", "notes_on_the_results": {"doubts": ["The program questioned the state or energy of the heaped cluster of 4 in HSE06+D3(BJ) (dispersion_reference_change)."]}, "run_times": ["relaxations with a learned potential, and not DFT, 5 runs (145 atoms): 1 to 25 s each on one shared H100.", "search for a cluster's structures on the learned potential PET-MAD-S v1.6.0 (145 atoms): 809 s on 8 vCPUs (Intel Xeon).", "search for a cluster's structures on the learned potential PET-OMat-S v1.0.0 (145 atoms): 902 s on 8 vCPUs (AMD EPYC).", "r²SCAN+rVV10 points of a first look at a cluster, in the DFT code, 9 runs (145 atoms): 194 to 411 s each on 8 vCPUs (AMD EPYC).", "r²SCAN+rVV10 points of a first look at a cluster (first steps chosen on PET-MAD-S v1.6.0, corrected to them), in the DFT code, 5 runs (145 atoms): 236 to 437 s each on 8 vCPUs (AMD EPYC).", "r²SCAN+rVV10 points of a first look at a cluster (first steps chosen on PET-OMat-S v1.0.0, corrected to them), in the DFT code, 7 runs (145 atoms): 276 to 399 s each on 8 vCPUs (AMD EPYC).", "r²SCAN+rVV10 points that relax a cluster, in the DFT code, 3 runs (145 atoms): 213 to 343 s each on 8 vCPUs (AMD EPYC).", "r²SCAN+rVV10 points that relax a cluster (first steps chosen on PET-MAD-S v1.6.0, corrected to them), in the DFT code, 2 runs (145 atoms): 186 to 546 s each on 8 vCPUs (AMD EPYC).", "r²SCAN+rVV10 points that relax a cluster (first steps chosen on PET-OMat-S v1.0.0, corrected to them), in the DFT code, 3 runs (145 atoms): 320 to 814 s each on 8 vCPUs (AMD EPYC).", "r²SCAN+rVV10 points that relax a cluster, with the search for lower states (first steps chosen on PET-OMat-S v1.0.0, corrected to them), in the DFT code (145 atoms): 926 s on 16 vCPUs (AMD EPYC).", "r²SCAN+rVV10 points that relax a cluster, with the search for lower states, in the DFT code, 3 runs (145 atoms): 872 to 1,493 s each on 16 vCPUs (AMD EPYC).", "PBEsol points that relax a cluster, with the search for lower states (first steps chosen on PET-OMat-S v1.0.0, corrected to them), in the DFT code (145 atoms): 798 s on 16 vCPUs (AMD EPYC).", "PBEsol points that relax a cluster, with the search for lower states, in the DFT code, 2 runs (145 atoms): 355 to 412 s each on 16 vCPUs (AMD EPYC).", "rev-vdW-DF2 points that relax a cluster, with the search for lower states (first steps chosen on PET-OMat-S v1.0.0, corrected to them), in the DFT code (145 atoms): 2,080 s on 16 vCPUs (AMD EPYC).", "r²SCAN+rVV10 single points of a cluster lifted off its slab, with the search for lower states, in the DFT code, 2 runs (5 atoms): 251 to 632 s each on 8 vCPUs (AMD EPYC).", "rev-vdW-DF2 points that relax a cluster, with the search for lower states, in the DFT code (145 atoms): 640 s on 16 vCPUs (AMD EPYC)."]}